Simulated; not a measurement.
{"formula": "Ba2PtP2", "space_group": "C2/m", "property": "orbital make-up of the electronic states", "method": {"name": "r²SCAN+rVV10, with Löwdin's projections of the states", "program": "our DFT code", "known_error": "In our tests on 61 crystals, our DFT code and VASP agreed within 0.05 eV on a centre and 1 point on a share nine times in ten, but another choice of orbitals often changes a share by 10 to 60% of itself, and typically moves a centre by 0.1 eV, or by 0.3 for an early metal's d and 0.7 for a metal's p."}, "notes": ["Our DFT code projects the states on free atoms' orbitals, made orthogonal by Löwdin's method, and our own script averages over energy, so counts and shares are approximate.", "A shell's centre is the mean energy of the middle 80% of its filled states, over all its element's atoms, and its marks are the means around their 10% and 90% points. Its count includes its share of the bonds, so a formally empty shell has one too.", "Energies are from the Fermi level, and states are counted down to −12 eV, or −17 for Ba 5p and P 3p. A shell may have gaps between its marks, so its centre is a mean and needn't be a level. Weight in a distant band can pull a mark far out, and the centre too.", "Densities of states are of both spins, and are converged to about 5%, except beside narrow peaks and in dips. Those at the Fermi level are averaged over about 0.1 eV, so beside a steep edge they take in its tail.", "The rest of the states lies in shells that aren't named, such as most elements' outer s, or in no orbital, as between the atoms. Most metals' empty p shells aren't projected on, so their neighbours' counts and shares take in part of that weight.", "The empty d shell of Ba is projected on for the shares, and not for the counts.", "The d shell of Ba is wide enough to take in part of the neighbours' states, so its weight at the Fermi level can be too high.", "These states are calculated without spin–orbit coupling, which would split Ba 5p and Pt 5d."], "structure": {"cell": {"a": 11.889, "b": 4.148, "c": 11.209, "beta": 107.36}, "sites": [["Ba", "4i", 0.0868, 0, 0.403], ["Ba", "4i", 0.2971, 0, 0.859], ["Pt", "4i", 0.4327, 0, 0.1726], ["P", "4i", 0.0319, 0, 0.9131], ["P", "4i", 0.3535, 0, 0.3471]], "relaxed_in": "r²SCAN+rVV10", "starting_structure": "a guess, made by putting other elements into a known structure and scaling its cell"}, "values": {"filled_shells": {"Ba 5p": {"electrons_per_atom": 6.0, "centre_eV": -13.42, "lower_mark_eV": -14.1, "upper_mark_eV": -12.4}, "Pt 5d": {"electrons_per_atom": 9.1, "centre_eV": -3.44, "lower_mark_eV": -5.3, "upper_mark_eV": -1.4}, "P 3p": {"electrons_per_atom": 4.3, "centre_eV": -2.63, "lower_mark_eV": -6.3, "upper_mark_eV": -0.6}}, "states_at_the_fermi_level_per_eV_per_atom": 0.4, "mean_states_per_eV_per_atom_in_ranges_from_the_fermi_level": {"−1.5 to 0 eV": 0.67, "−0.3 to 0 eV": 0.38, "0 to 0.3 eV": 0.29, "0 to 1.5 eV": 0.35}, "shares_at_the_fermi_level_percent": {"P 3p": 44, "Pt 5d": 24, "Ba 5d": 24, "the rest": 7}, "states_at_the_fermi_level_per_eV_per_atom_of_its_element": {"Ba 5d": 0.24, "Pt 5d": 0.48, "P 3p": 0.44}}, "ground_state": {"method": "r²SCAN+rVV10", "program": "our DFT code", "energy_above_hull_meV_per_atom": 77, "magnetic_order": "none"}, "notes_on_the_results": {"notes": ["Within 1.5 eV of the Fermi level the density of states, per eV and atom and averaged over about 0.1 eV, is highest (1.02) at −1.45 eV. It stays above half of that from −1.98 to −0.48 eV, which reaches beyond those 1.5 eV. Within 1.5 eV of the Fermi level it is lowest (0.16) at +0.65 eV."]}, "run_times": {"this_property": ["Our DFT code, r²SCAN+rVV10 single point with density of states, 2 runs (10 atoms, 9×9×9 k-mesh, 17×17×17 k-mesh for the density of states): 2.1 to 2.2 min each on 16 vCPUs (AMD EPYC).", "Of these, the runs added for the analysis of the shells (methods run: r²SCAN+rVV10) used 35 vCPU-minutes.", "Of these, the runs added for the analysis of the Fermi level (methods run: r²SCAN+rVV10) used 34 vCPU-minutes.", "A calculation may also rest on runs that weren't added for it."]}}